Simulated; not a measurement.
{"material": "P6/mmm LaGa₂(10-12) on Fd-3m Ge(100)", "family": "metals on semiconductors and insulators", "design": {"substrate": "Ge", "film": "LaGa2", "fit": 1}, "method": "One abrupt interface between two stoichiometric slabs in vacuum, at 0 K, with the film strained to the substrate. Indices are on the axes of each space group's standard setting. Each crystal was relaxed beforehand in r²SCAN+rVV10 in VASP. The learned potential PET-MAD ranked its faces and endings, and with D3 chose the arrangement, and but for magnetic metals and some other magnets set the film's thinning and inner displacements and each slab's far face, which DFT holds as they are. r²SCAN+rVV10 in our DFT code (PAW, 480 eV, dipole correction) relaxed up to 6 Å on each side of the interface, and the same atoms of each slab alone, for up to three pairs of endings. The values are those of the pair with the highest work of separation less the cost of its two cuts, which is the potential's less what the bare slabs gain in DFT. Band edges are those of the unstrained bulk crystals in HSE06, plus any spin–orbit shift from r²SCAN in VASP, lined up by the atoms' potentials in each slab's middle, and followed to the interface along any field there.", "check_against_measurements": {"summary": "The barriers were compared with published measurements on 249 pairs, whatever face was measured and with a pair's two barriers related by its measured gap, and were 0.45 eV off for electrons and 0.53 for holes (root mean square), with the largest misses on wide gaps. Their differences between two substrates under one metal beat predicting none, though for electrons only narrowly without the gaps of over 5 eV, but those between two metals on one substrate didn't: they were 0.44 eV off against 0.38, though 70% of those measured at 0.2 eV or more had the right sign. The works were compared with those of 62 pairs, mostly from liquid drops on ceramics or glass and then raised by 28% (the median by which the solid metals' calculated surface energies exceed their liquids' measured surface tensions), and were 0.76 J/m² too high on average, most of all on nitrides, SiC and diamond, and their differences were worse than predicting none (1.04 against 0.54 J/m²). The dipole is unchecked. Where two metals' barriers were calculated to differ by 0.65 eV or more, the measured difference was typically a third of that, so a ranking of metals is the calculation's, and may not hold in real contacts. The 25 electron barriers that were calculated at 0.6 eV or less, with 1.5 eV or more for holes, were 0.5 eV too low on average. About a fifth of the library was added after this comparison: most of its magnets, ordered alloys and semimetals, every crystal of over 24 atoms, and those with Pr, Nd or a noble gas. Eleven electron barriers with those metals, seven of them Cr's, were then 0.77 eV off, or 0.43 without Cr on BN, which was 2.2 eV too low. Three more were stopped unfinished.", "properties": {"electron barrier": {"bar": "missed, with an error in a change of substrate of 0.63 eV, against a bar of 0.40 and 1.31 for predicting no change", "least_change_taken_as_resolved": "0.65 eV"}, "hole barrier": {"bar": "missed, with an error in a change of substrate of 0.80 eV, against a bar of 0.40 and 1.71 for predicting no change", "least_change_taken_as_resolved": "0.8 eV"}}, "failed": {"a barrier's change between two metals on one substrate": "an error of 0.44 eV, against a bar of 0.40 and 0.38 for predicting no change", "work of separation": "an error in a change of 1.04 J/m², against a bar of 0.45 and 0.54 for predicting no change"}}, "known_limit": "Against measurements of liquid metals on crystals with a gap, this method's works of separation did worse than predicting no change. They are those of ideal, clean faces, and can be many times the measured ones, above all on diamond, SiC and nitrides. Our DFT code often warns that a k-mesh, which is shifted off Γ, lacks the crystal's symmetry. For 107 bulk crystals with that warning, the HSE06 gaps were within 0.1 eV of VASP's. Its effect on the slabs is untested.", "warnings": ["Nothing tests how far the two crystals would react in time, or whether this interface could be grown. Other faces, endings or oxygen contents can give very different values."], "caution": "Some of these results are doubtful; see the notes after them.", "substrate": {"formula": "Ge", "space_group": "Fd-3m", "lattice_lengths_A": [5.658, 5.658, 5.658], "face": "(100)", "cells_in_the_ending": 1, "outer_planes_before_relaxing": "Ge, Ge at 1.4 Å, Ge at 2.8 Å", "hse06_gap_eV": 0.67, "r2scan_rvv10_gap_without_spin_orbit_coupling_eV": 0.44, "spin_orbit_coupling_included": true, "bare_ionisation_energy_eV": 4.46, "bare_electron_affinity_eV": 3.79}, "film": {"formula": "LaGa2", "space_group": "P6/mmm", "lattice_lengths_A": [4.283, 4.283, 4.457], "face": "(10-12)", "cells_in_the_ending": 1, "outer_planes_before_relaxing": "La, Ga at 0.6 Å, Ga at 1.3 Å, La at 1.9 Å", "on_the_relaxed_bare_face": "each element's outermost atom lies at a depth of 0.0 Å for La and 0.7 Å for Ga", "note": "The lattice lengths are the unstrained crystal's, and the bare levels the strained film's.", "bare_work_function_eV": 2.59}, "fit": "2 cells of LaGa₂(10-12) on 5 of Ge(100), with [1-210] along [01-3], in 80.0 Å² and 132 atoms; the film is strained by +4.4% and +3.4% in the plane and −2.9% along its normal", "values": {"electron_barrier_eV": 0.47, "hole_barrier_eV": 0.2, "work_of_separation_J_per_m2": 2.21, "shortest_distance_across_A": 2.48, "interface_dipole_eV": -1.67}, "standard_errors": {}, "definitions": {"electron_barrier_eV": "The substrate's conduction edge less the Fermi level.", "hole_barrier_eV": "The Fermi level less the substrate's valence edge.", "work_of_separation_J_per_m2": "The energy to part the interface into two relaxed slabs, with the film still strained.", "shortest_distance_across_A": "The shortest distance between an atom of the substrate and one of the film.", "interface_dipole_eV": "How far joining raises the film's levels against the substrate's, from where a common vacuum level puts them."}, "search": ["the learned potential PET-MAD, with D3's dispersion, relaxed 32 placings of 2 pairs of endings, and has a work of separation of 2.21 J/m² for this one", "Ge ends, before relaxing and in one cell of its face, in Ge, Ge at 1.4 Å, Ge at 2.8 Å", "LaGa₂ ends, before relaxing and in one cell of its face, in La, Ga at 0.6 Å, Ga at 1.3 Å, La at 1.9 Å", "the far face of Ge, away from the interface, is capped with hydrogen, which the count of atoms includes"], "other_endings": ["in the same DFT with LaGa₂ ending in Ga, Ga at 0.6 Å, La at 1.3 Å, Ga at 1.9 Å, which ranks 0.42 J/m² behind: electron barrier 0.54 eV, hole barrier 0.13 eV, dipole −0.56 eV and work of separation 1.82 J/m², with a bare work function of 3.77 eV for LaGa₂ and Ga–Ge nearest across (its joined cell's furthest atom, of Ga, moved 1.01 Å; less sure, for a rearranged bare slab)"], "bonding": "shortest distance across 2.48 Å (Ga–Ge, the film's atom first); contacts within 1.17 times their covalent radii and 0.7 Å of both atoms' shortest: Ga–Ge 6.2 per nm² at 2.48–2.75 Å, La–Ge 12.5 per nm² at 2.90–3.48 Å", "structure": {"cell_A": [[4.001, 8.002, 0.0], [-8.002, 4.001, 0.0], [0.0, 0.0, 48.0]], "symbols": "Ge Ge Ge Ge Ge Ge Ge Ge Ge Ge Ge Ge Ge Ge Ge Ge H H Ge Ge Ge Ge Ge Ge Ge Ge Ge Ge Ge Ge Ge Ge Ge Ge H H Ge Ge Ge Ge Ge Ge Ge Ge Ge Ge Ge Ge Ge Ge Ge Ge H H Ge Ge Ge Ge Ge Ge Ge Ge Ge Ge Ge Ge Ge Ge Ge Ge H H Ge Ge Ge Ge Ge Ge Ge Ge Ge Ge Ge Ge Ge Ge Ge Ge H H Ga Ga La Ga Ga La Ga Ga La Ga Ga La Ga Ga La Ga Ga La Ga Ga La Ga Ga La Ga Ga La Ga Ga La Ga Ga La Ga Ga La Ga Ga La Ga Ga La", "substrate_atoms": 90, "positions_from_the_learned_potential_A": [[-4.0, 6.01, 7.48], [-4.0, 4.01, 8.86], [-2.0, 4.01, 10.27], [-2.0, 6.01, 11.69], [-4.0, 6.0, 13.11], [-4.0, 8.0, 14.52], [-2.0, 8.0, 15.93], [-2.0, 6.0, 17.35], [-4.0, 6.0, 18.76], [-4.0, 4.0, 20.18], [-2.0, 4.0, 21.59], [-2.0, 6.0, 23.01], [-3.99, 6.04, 24.4], [-3.95, 4.07, 25.82], [-2.09, 4.04, 27.46], [-1.94, 6.04, 28.95], [-2.81, 6.02, 6.54], [-5.19, 6.01, 6.54], [-4.0, 10.01, 7.48], [-4.0, 8.01, 8.86], [-2.0, 8.01, 10.27], [-2.0, 10.01, 11.69], [-4.0, 10.0, 13.11], [-4.0, 12.0, 14.52], [-6.0, 4.0, 15.93], [-2.0, 10.0, 17.35], [-4.0, 10.0, 18.76], [-4.0, 8.0, 20.18], [-2.0, 8.0, 21.59], [-2.0, 10.0, 23.01], [-4.0, 10.0, 24.44], [-3.95, 8.0, 25.86], [-1.89, 7.9, 27.27], [-1.4, 9.88, 28.65], [-2.81, 10.02, 6.54], [2.81, 6.01, 6.54], [0.01, 2.01, 7.48], [0.0, 0.01, 8.86], [-6.0, 4.01, 10.27], [-6.0, 6.01, 11.69], [-0.0, 2.0, 13.11], [-0.0, 4.0, 14.52], [-6.0, 8.0, 15.93], [-6.0, 6.0, 17.35], [0.0, 2.0, 18.76], [0.0, 0.0, 20.18], [-6.0, 4.0, 21.59], [-6.0, 6.0, 23.01], [-0.0, 2.0, 24.45], [3.98, 8.0, 25.88], [-5.94, 3.97, 27.21], [-6.03, 6.1, 28.63], [-6.81, 6.02, 6.54], [-1.19, 2.01, 6.54], [0.01, 6.01, 7.48], [0.0, 4.01, 8.86], [-6.0, 8.01, 10.27], [2.0, 6.01, 11.69], [-0.0, 6.0, 13.11], [-0.0, 8.0, 14.52], [2.0, 8.0, 15.93], [2.0, 6.0, 17.35], [0.0, 6.0, 18.76], [-0.0, 4.0, 20.18], [-6.0, 8.0, 21.59], [2.0, 6.0, 23.01], [-0.01, 5.92, 24.41], [-0.09, 3.97, 25.93], [2.0, 4.1, 27.2], [2.18, 6.15, 28.69], [1.19, 6.02, 6.54], [-1.19, 6.01, 6.54], [-4.0, 2.01, 7.48], [0.0, 8.01, 8.86], [2.0, 8.01, 10.27], [-2.0, 2.0, 11.69], [-0.0, 10.0, 13.11], [-4.0, 4.0, 14.52], [-2.0, 4.0, 15.93], [-2.0, 2.0, 17.35], [-4.0, 2.0, 18.76], [-0.0, 8.0, 20.18], [2.0, 8.0, 21.59], [-2.0, 2.0, 23.01], [-4.0, 2.01, 24.43], [0.01, 7.93, 25.74], [1.92, 8.06, 27.24], [-2.8, 1.95, 28.66], [-2.81, 2.02, 6.54], [-1.19, 10.01, 6.54], [-5.14, 5.7, 41.46], [-7.23, 4.24, 40.95], [-2.47, 6.87, 40.84], [0.54, 5.36, 39.97], [-1.54, 3.9, 39.48], [-6.73, 6.5, 38.91], [-3.75, 5.0, 38.64], [-5.63, 3.44, 37.76], [-0.7, 5.98, 37.11], [-5.67, 8.46, 36.54], [0.35, 2.95, 35.92], [-4.63, 5.44, 35.3], [-1.63, 3.95, 34.57], [-3.74, 2.5, 34.15], [1.31, 4.89, 33.43], [-3.62, 7.41, 32.86], [-5.76, 6.01, 32.45], [-2.65, 4.49, 31.51], [0.46, 2.95, 30.79], [-1.78, 1.59, 30.87], [-7.19, 3.86, 30.02], [-3.14, 9.7, 41.46], [-5.23, 8.24, 40.95], [-4.47, 2.87, 40.84], [-1.46, 1.36, 39.97], [0.46, 7.9, 39.48], [-4.73, 10.5, 38.91], [-1.75, 9.0, 38.64], [-3.63, 7.44, 37.76], [-2.7, 1.98, 37.11], [-7.67, 4.46, 36.54], [2.35, 6.95, 35.92], [-2.63, 9.44, 35.3], [0.37, 7.94, 34.59], [-1.69, 6.47, 34.13], [-0.63, 0.99, 33.53], [-5.59, 3.45, 32.68], [-3.79, 9.96, 32.5], [-0.66, 8.59, 31.52], [2.08, 7.01, 31.35], [0.26, 5.5, 30.28], [-4.21, 7.99, 29.87]], "relaxed_positions_A": [[-4.0, 6.01, 7.48], [-4.0, 4.01, 8.86], [-2.0, 4.01, 10.27], [-2.0, 6.01, 11.69], [-4.0, 6.0, 13.11], [-4.0, 8.0, 14.52], [-2.0, 8.0, 15.93], [-2.0, 6.0, 17.35], [-4.0, 6.0, 18.76], [-4.0, 4.0, 20.18], [-2.0, 4.0, 21.59], [-2.0, 6.0, 23.01], [-3.99, 6.05, 24.4], [-3.94, 4.08, 25.82], [-2.07, 4.07, 27.45], [-1.89, 6.06, 28.96], [-2.81, 6.02, 6.54], [-5.19, 6.01, 6.54], [-4.0, 10.01, 7.48], [-4.0, 8.01, 8.86], [-2.0, 8.01, 10.27], [-2.0, 10.01, 11.69], [-4.0, 10.0, 13.11], [-4.0, 12.0, 14.52], [-6.0, 4.0, 15.93], [-2.0, 10.0, 17.35], [-4.0, 10.0, 18.76], [-4.0, 8.0, 20.18], [-2.0, 8.0, 21.59], [-2.0, 10.0, 23.01], [-4.0, 10.0, 24.43], [-3.96, 8.01, 25.86], [-1.87, 7.91, 27.24], [-1.32, 9.89, 28.6], [-2.81, 10.02, 6.54], [2.81, 6.01, 6.54], [0.01, 2.01, 7.48], [0.0, 0.01, 8.86], [-6.0, 4.01, 10.27], [-6.0, 6.01, 11.69], [0.0, 2.0, 13.11], [0.0, 4.0, 14.52], [-6.0, 8.0, 15.93], [-6.0, 6.0, 17.35], [0.0, 2.0, 18.76], [0.0, 0.0, 20.18], [-6.0, 4.0, 21.59], [-6.0, 6.0, 23.01], [0.01, 2.02, 24.45], [3.98, 8.01, 25.84], [-5.95, 3.99, 27.17], [-5.95, 6.07, 28.63], [-6.81, 6.02, 6.54], [-1.19, 2.01, 6.54], [0.01, 6.01, 7.48], [0.0, 4.01, 8.86], [-6.0, 8.01, 10.27], [2.0, 6.01, 11.69], [0.0, 6.0, 13.11], [0.0, 8.0, 14.52], [2.0, 8.0, 15.93], [2.0, 6.0, 17.35], [0.0, 6.0, 18.76], [0.0, 4.0, 20.18], [-6.0, 8.0, 21.59], [2.0, 6.0, 23.01], [-0.01, 5.92, 24.4], [-0.08, 3.99, 25.93], [2.0, 4.09, 27.22], [2.19, 6.19, 28.69], [1.19, 6.02, 6.54], [-1.19, 6.01, 6.54], [-4.0, 2.01, 7.48], [0.0, 8.01, 8.86], [2.0, 8.01, 10.27], [-2.0, 2.0, 11.69], [0.0, 10.0, 13.11], [-4.0, 4.0, 14.52], [-2.0, 4.0, 15.93], [-2.0, 2.0, 17.35], [-4.0, 2.0, 18.76], [0.0, 8.0, 20.18], [2.0, 8.0, 21.59], [-2.0, 2.0, 23.01], [-4.0, 2.03, 24.43], [0.01, 7.94, 25.71], [1.92, 8.08, 27.19], [-2.77, 1.97, 28.61], [-2.81, 2.02, 6.54], [-1.19, 10.01, 6.54], [-5.32, 5.73, 41.57], [-7.41, 4.27, 41.06], [-2.65, 6.9, 40.95], [0.36, 5.39, 40.08], [-1.72, 3.93, 39.59], [-6.91, 6.53, 39.01], [-3.92, 5.03, 38.75], [-5.81, 3.47, 37.87], [-0.87, 6.01, 37.22], [-5.85, 8.49, 36.64], [0.17, 2.98, 36.03], [-4.81, 5.47, 35.41], [-1.75, 3.94, 34.63], [-3.83, 2.5, 34.22], [1.22, 4.88, 33.47], [-3.74, 7.4, 32.95], [-5.8, 5.98, 32.43], [-2.7, 4.45, 31.48], [0.46, 2.89, 30.71], [-1.78, 1.55, 30.85], [-7.11, 3.8, 30.01], [-3.32, 9.73, 41.57], [-5.41, 8.27, 41.06], [-4.65, 2.9, 40.95], [-1.64, 1.39, 40.08], [0.28, 7.93, 39.59], [-4.91, 10.53, 39.01], [-1.92, 9.03, 38.75], [-3.81, 7.47, 37.87], [-2.87, 2.01, 37.22], [-7.85, 4.49, 36.64], [2.18, 6.98, 36.03], [-2.81, 9.47, 35.41], [0.27, 7.94, 34.63], [-1.73, 6.44, 34.09], [-0.71, 0.97, 33.57], [-5.63, 3.42, 32.72], [-3.74, 9.9, 32.43], [-0.67, 8.48, 31.52], [2.16, 6.94, 31.31], [0.27, 5.45, 30.33], [-4.18, 8.02, 29.84]], "largest_force_eV_per_A": 0.06}, "notes_on_the_results": {"warnings": ["Alone, the slab of Ge has rearranged, moving an atom of Ge by 1.2 Å. Its bare levels are that slab's, and the work is measured against it."]}, "run_times": ["structure search with the learned potential PET-MAD and D3 (132 atoms): 284 s on 16 vCPUs (AMD EPYC).", "r²SCAN+rVV10 potentials and edges of a bulk crystal in our DFT code (2 atoms): 3 s on 16 vCPUs (AMD EPYC).", "HSE06 band edges of a bulk crystal in our DFT code (2 atoms): 4 s on 16 vCPUs (AMD EPYC).", "r²SCAN+rVV10 relaxation of a slab in our DFT code, 5 runs (42 to 132 atoms): 63 to 428 s each on 16 vCPUs (AMD EPYC).", "r²SCAN+rVV10 single point of a slab in our DFT code, 2 runs (132 atoms): 150 to 152 s each on 60 vCPUs (AMD EPYC).", "r²SCAN+rVV10 single point of a slab in our DFT code, 3 runs (42 to 90 atoms): 58 to 124 s each on 16 vCPUs (AMD EPYC, Intel Xeon)."]}